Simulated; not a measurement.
{"series": "Adsorption of MoO2Cl2 on monoclinic ZrO₂(-111), beyond DFT", "what_changes": "how the surface is ended", "about": "These values are gathered from the members' own records, and the series may have further members that aren't given here. A pair of members is compared in the methods that have both. The methods disagree on it if two put it in opposite orders, each by more than any stated margin, and it's otherwise too close to tell if one is within that margin. Signs are counted likewise. A percentage is null where the mean size is within the margin. Agreement between methods doesn't show that they're right.", "quantities": [{"quantity": "adsorption energy, in eV", "methods_and_checks": ["Plane-wave PAW DFT, with one adsorbate in a periodic slab's cell. A learned potential proposed the poses, r²SCAN+rVV10 relaxed the best, and the other functionals took its lowest structure, which they relaxed again on metals and left as it was elsewhere, so another form may be lower in them. Each value is for the lowest structure found in which the adsorbate stays whole, counted from the clean slab and the free adsorbate, and is negative for binding. A member that reacted in every start, or in effect in its lowest structure, is missing. Reactions weren't searched for and no barrier was calculated, so a member with no remark on a lower product may be only metastable too. Members can also differ in their cell, as each one's coverage shows, and unlike surfaces in their slab's thickness and in how fully they're ended. The methods beyond DFT are single points on r²SCAN+rVV10's structures. The RPA takes the whole slab and PBEsol's orbitals, and rSE adds renormalised single excitations. A CCSD(T)-corrected value is RPA+rSE's on the slab, or failing that r²SCAN+rVV10's, plus CCSD(T)'s difference from it on a capped cluster."], "members": [{"member": "bare monoclinic ZrO₂(-111)", "note": "0.8 per nm²; Mo bonded to the surface's O at 1.86 Å; the search also met a lower product of a reaction, at -3.21 eV in r²SCAN+rVV10; in r²SCAN+rVV10 its class is unchecked against measurements; in RPA+rSE its class is unchecked against measurements", "RPA+rSE": -3.13, "RPA": -2.73, "r²SCAN+rVV10": -2.96, "rev-vdW-DF2": -2.47, "RPBE-D3": -2.1, "HSE06-D3": -3.12, "ωB97M-V": -3.05}, {"member": "hydroxylated monoclinic ZrO₂(-111), with 4.5 bridging OH per nm²", "note": "0.8 per nm²; Mo bonded to the surface's O at 2.00 Å, hydrogen-bonded, with 1 Zr–O bond of the slab opened; in r²SCAN+rVV10 its class is unchecked against measurements; in RPA+rSE its class is unchecked against measurements", "RPA+rSE": -2.7, "RPA": -2.4, "r²SCAN+rVV10": -2.67, "rev-vdW-DF2": -2.21, "RPBE-D3": -1.93, "HSE06-D3": -2.87, "ωB97M-V": -2.68}], "agreement": {"margin": 0.05, "all methods": {"on_each_member's_sign": {"agree": 2, "disagree": 0}, "on_each_pair's_order": {"agree": 1, "disagree": 0}}, "RPA against RPA+rSE": {"on_each_member's_sign": {"agree": 2, "disagree": 0}, "on_each_pair's_order": {"agree": 1, "disagree": 0}, "mean_difference": 0.35, "mean_absolute_difference_as_percent_of_the_mean_size": 12.0, "mean_absolute_difference_in_changes_between_members_as_percent_of_their_mean_size": 23.3}, "r²SCAN+rVV10 against RPA+rSE": {"on_each_member's_sign": {"agree": 2, "disagree": 0}, "on_each_pair's_order": {"agree": 1, "disagree": 0}, "mean_difference": 0.1, "mean_absolute_difference_as_percent_of_the_mean_size": 3.4, "mean_absolute_difference_in_changes_between_members_as_percent_of_their_mean_size": 32.6}, "rev-vdW-DF2 against RPA+rSE": {"on_each_member's_sign": {"agree": 2, "disagree": 0}, "on_each_pair's_order": {"agree": 1, "disagree": 0}, "mean_difference": 0.575, "mean_absolute_difference_as_percent_of_the_mean_size": 19.7, "mean_absolute_difference_in_changes_between_members_as_percent_of_their_mean_size": 39.5}, "RPBE-D3 against RPA+rSE": {"on_each_member's_sign": {"agree": 2, "disagree": 0}, "on_each_pair's_order": {"agree": 1, "disagree": 0}, "mean_difference": 0.9, "mean_absolute_difference_as_percent_of_the_mean_size": 30.9, "mean_absolute_difference_in_changes_between_members_as_percent_of_their_mean_size": 60.5}, "HSE06-D3 against RPA+rSE": {"on_each_member's_sign": {"agree": 2, "disagree": 0}, "on_each_pair's_order": {"agree": 1, "disagree": 0}, "mean_difference": -0.08, "mean_absolute_difference_as_percent_of_the_mean_size": 3.1, "mean_absolute_difference_in_changes_between_members_as_percent_of_their_mean_size": 41.9}, "ωB97M-V against RPA+rSE": {"on_each_member's_sign": {"agree": 2, "disagree": 0}, "on_each_pair's_order": {"agree": 1, "disagree": 0}, "mean_difference": 0.05, "mean_absolute_difference_as_percent_of_the_mean_size": 1.7, "mean_absolute_difference_in_changes_between_members_as_percent_of_their_mean_size": 14.0}}}]}